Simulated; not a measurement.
{"material": "P2₁/m ZrTe₃(001) on I-42m Cu₂CdSnS₄(001)", "family": "metals on semiconductors and insulators", "design": {"substrate": "Cu2CdSnS4", "film": "ZrTe3", "fit": 1}, "method": "One abrupt interface between two stoichiometric slabs in vacuum, at 0 K, with the film strained to the substrate. Indices are on the axes of each space group's standard setting. Each crystal was relaxed beforehand in r²SCAN+rVV10 in VASP. The learned potential PET-MAD ranked its faces and endings, and with D3 chose the arrangement, and but for magnetic metals and some other magnets set the film's thinning and inner displacements and each slab's far face, which DFT holds as they are. r²SCAN+rVV10 in our DFT code (PAW, 480 eV, dipole correction) relaxed up to 6 Å on each side of the interface, and the same atoms of each slab alone, for up to three pairs of endings. The values are those of the pair with the highest work of separation less the cost of its two cuts, which is the potential's less what the bare slabs gain in DFT. Band edges are those of the unstrained bulk crystals in HSE06, plus any spin–orbit shift from r²SCAN in VASP, lined up by the atoms' potentials in each slab's middle, and followed to the interface along any field there.", "check_against_measurements": {"summary": "The barriers were compared with published measurements on 249 pairs, whatever face was measured and with a pair's two barriers related by its measured gap, and were 0.45 eV off for electrons and 0.53 for holes (root mean square), with the largest misses on wide gaps. Their differences between two substrates under one metal beat predicting none, though for electrons only narrowly without the gaps of over 5 eV, but those between two metals on one substrate didn't: they were 0.44 eV off against 0.38, though 70% of those measured at 0.2 eV or more had the right sign. The works were compared with those of 62 pairs, mostly from liquid drops on ceramics or glass and then raised by 28% (the median by which the solid metals' calculated surface energies exceed their liquids' measured surface tensions), and were 0.76 J/m² too high on average, most of all on nitrides, SiC and diamond, and their differences were worse than predicting none (1.04 against 0.54 J/m²). The dipole is unchecked. Where two metals' barriers were calculated to differ by 0.65 eV or more, the measured difference was typically a third of that, so a ranking of metals is the calculation's, and may not hold in real contacts. The 25 electron barriers that were calculated at 0.6 eV or less, with 1.5 eV or more for holes, were 0.5 eV too low on average. About a fifth of the library was added after this comparison: most of its magnets, ordered alloys and semimetals, every crystal of over 24 atoms, and those with Pr, Nd or a noble gas. Eleven electron barriers with those metals, seven of them Cr's, were then 0.77 eV off, or 0.43 without Cr on BN, which was 2.2 eV too low. Three more were stopped unfinished.", "properties": {"electron barrier": {"bar": "missed, with an error in a change of substrate of 0.63 eV, against a bar of 0.40 and 1.31 for predicting no change", "least_change_taken_as_resolved": "0.65 eV"}, "hole barrier": {"bar": "missed, with an error in a change of substrate of 0.80 eV, against a bar of 0.40 and 1.71 for predicting no change", "least_change_taken_as_resolved": "0.8 eV"}}, "failed": {"a barrier's change between two metals on one substrate": "an error of 0.44 eV, against a bar of 0.40 and 0.38 for predicting no change", "work of separation": "an error in a change of 1.04 J/m², against a bar of 0.45 and 0.54 for predicting no change"}}, "warnings": ["Nothing tests how far the two crystals would react in time, or whether this interface could be grown. Other faces, endings or oxygen contents can give very different values."], "caution": "Some of these results are doubtful; see the notes after them.", "substrate": {"formula": "Cu2CdSnS4", "space_group": "I-42m", "lattice_lengths_A": [5.559, 5.559, 10.857], "face": "(001)", "cells_in_the_ending": 1, "outer_planes_before_relaxing": "Cu, S₂ at 1.2 Å, CdSn at 2.7 Å (the cut goes through a plane of Cu₂, and leaves it partly filled, with Cu)", "on_the_relaxed_bare_face": "each element's outermost atom lies at a depth of 0.0 Å for Cu, 0.1 Å for S, 1.6 Å for Cd and 1.6 Å for Sn", "hse06_gap_eV": 1.07, "r2scan_rvv10_gap_without_spin_orbit_coupling_eV": 0.29, "spin_orbit_coupling_included": true, "bare_ionisation_energy_eV": 5.59, "bare_electron_affinity_eV": 4.52}, "film": {"formula": "ZrTe3", "space_group": "P2_1/m", "lattice_lengths_A": [5.916, 3.972, 10.22], "face": "(001)", "cells_in_the_ending": 1, "outer_planes_before_relaxing": "Te₂, Zr at 1.7 Å, Te at 2.9 Å", "on_the_relaxed_bare_face": "each element's outermost atom lies at a depth of 0.0 Å for Te and 1.7 Å for Zr", "note": "The lattice lengths are the unstrained crystal's, and the bare levels the strained film's.", "bare_work_function_eV": 4.93}, "fit": "4 cells of ZrTe₃(001) on 3 of Cu₂CdSnS₄(001), with [010] along [110], in 92.7 Å² and 184 atoms; the film is strained by −0.3% and −1.0% in the plane and +0.7% along its normal", "values": {"electron_barrier_eV": 0.58, "hole_barrier_eV": 0.49, "work_of_separation_J_per_m2": 0.39, "shortest_distance_across_A": 2.78, "interface_dipole_eV": -0.17}, "standard_errors": {"electron_barrier_eV": 0.2, "hole_barrier_eV": 0.2, "interface_dipole_eV": 0.2}, "definitions": {"electron_barrier_eV": "The substrate's conduction edge less the Fermi level.", "hole_barrier_eV": "The Fermi level less the substrate's valence edge.", "work_of_separation_J_per_m2": "The energy to part the interface into two relaxed slabs, with the film still strained.", "shortest_distance_across_A": "The shortest distance between an atom of the substrate and one of the film.", "interface_dipole_eV": "How far joining raises the film's levels against the substrate's, from where a common vacuum level puts them.", "standard_errors": "Rough allowances for tied endings, a field in a slab, charge in r²SCAN's bands or a semimetal's gap on the k-mesh. They aren't statistical, and leave out the method's own error."}, "search": ["the learned potential PET-MAD, with D3's dispersion, relaxed 32 placings, and has a work of separation of 0.42 J/m² for this one", "Cu₂CdSnS₄ ends, before relaxing and in one cell of its face, in Cu, S₂ at 1.2 Å, CdSn at 2.7 Å (the cut goes through a plane of Cu₂, and leaves it partly filled, with Cu)", "ZrTe₃ ends, before relaxing and in one cell of its face, in Te₂, Zr at 1.7 Å, Te at 2.9 Å"], "other_endings": [], "bonding": "shortest distance across 2.78 Å (Te–Cu, the film's atom first); contacts within 1.17 times their covalent radii and 0.7 Å of both atoms' shortest: Te–Cu 4.3 per nm² at 2.78–2.94 Å", "structure": {"cell_A": [[5.559, 5.559, 0.0], [-11.118, 5.559, 0.0], [0.0, 0.0, 60.48]], "symbols": "Cu S S Cd Sn S S Cu Cu S S Cd Sn S S Cu Cu S S Cd Sn S S Cu Cu S S Cd Sn S S Cu Cu S S Cd Sn S S Cu Cu S S Cd Sn S S Cu Cu S S Cd Sn S S Cu Cu S S Cd Sn S S Cu Cu S S Cd Sn S S Cu Cu S S Cd Sn S S Cu Cu S S Cd Sn S S Cu Cu S S Cd Sn S S Cu Cu S S Cd Sn S S Cu Cu S S Cd Sn S S Cu Cu S S Cd Sn S S Cu Te Te Zr Te Te Zr Te Te Te Te Zr Te Te Zr Te Te Te Te Zr Te Te Zr Te Te Te Te Zr Te Te Zr Te Te Te Te Zr Te Te Zr Te Te Te Te Zr Te Te Zr Te Te Te Te Zr Te Te Zr Te Te Te Te Zr Te Te Zr Te Te", "substrate_atoms": 120, "positions_from_the_learned_potential_A": [[-5.56, 2.79, 7.89], [-1.55, 6.9, 7.97], [-3.99, 9.77, 7.97], [-5.56, 5.56, 9.48], [-2.78, 8.34, 9.51], [-4.12, 6.99, 11.04], [-6.99, 4.12, 11.04], [-8.33, 5.55, 12.21], [0.0, 8.33, 12.21], [-4.22, 9.78, 13.41], [-1.34, 6.9, 13.41], [-2.78, 8.34, 14.93], [-5.56, 5.56, 14.93], [-6.9, 4.22, 16.45], [-4.22, 6.9, 16.45], [-0.0, 8.34, 17.64], [-8.34, 5.56, 17.64], [-1.44, 7.0, 18.84], [-4.12, 9.68, 18.84], [-5.56, 5.56, 20.36], [-2.78, 8.34, 20.36], [-4.12, 7.0, 21.88], [-7.0, 4.12, 21.88], [-8.34, 5.56, 23.07], [-0.0, 8.34, 23.07], [-4.22, 9.78, 24.26], [-1.34, 6.9, 24.26], [-2.78, 8.34, 25.78], [-5.56, 5.56, 25.78], [-6.9, 4.22, 27.3], [-4.22, 6.9, 27.3], [-5.56, 2.78, 28.52], [-8.34, 5.56, 28.51], [-1.45, 7.0, 29.69], [-4.14, 9.68, 29.66], [-5.55, 5.58, 31.22], [-2.82, 8.33, 31.21], [-4.11, 6.98, 32.73], [-7.12, 4.22, 32.68], [-5.58, 8.47, 33.46], [-5.56, 8.34, 7.89], [-7.11, 6.9, 7.97], [1.57, 4.21, 7.97], [-11.12, 5.56, 9.48], [-8.33, 8.34, 9.51], [-9.68, 6.99, 11.04], [-6.99, 9.68, 11.04], [2.78, 5.55, 12.21], [-5.56, 8.33, 12.21], [1.34, 4.22, 13.41], [-6.9, 6.9, 13.41], [2.78, 2.78, 14.93], [5.56, 5.56, 14.93], [4.22, 4.22, 16.45], [1.34, 1.34, 16.45], [-5.56, 8.34, 17.64], [2.78, 5.56, 17.64], [-7.0, 7.0, 18.84], [1.44, 4.12, 18.84], [-5.56, 11.12, 20.36], [2.78, 2.78, 20.36], [1.44, 1.44, 21.88], [4.12, 4.12, 21.88], [2.78, 5.56, 23.07], [-5.56, 8.34, 23.07], [1.34, 4.22, 24.26], [-6.9, 6.9, 24.26], [2.78, 2.78, 25.78], [5.56, 5.56, 25.78], [4.22, 4.22, 27.3], [1.34, 1.34, 27.3], [-5.56, 8.33, 28.49], [2.77, 5.55, 28.51], [-7.0, 7.01, 29.67], [1.43, 4.11, 29.67], [5.55, 5.56, 31.2], [2.78, 2.78, 31.21], [-9.55, 6.86, 32.68], [3.99, 4.25, 32.68], [0.04, 2.66, 33.51], [0.0, 2.79, 7.89], [-1.55, 1.35, 7.97], [-3.99, 4.21, 7.97], [0.0, 5.56, 9.48], [-2.78, 2.78, 9.51], [1.44, 6.99, 11.04], [-1.43, 4.12, 11.04], [-2.77, 5.55, 12.21], [0.0, 2.77, 12.21], [-4.22, 4.22, 13.41], [-1.34, 1.34, 13.41], [-2.78, 2.78, 14.93], [-0.0, 5.56, 14.93], [-1.34, 4.22, 16.45], [1.34, 6.9, 16.45], [-0.0, 2.78, 17.64], [-2.78, 5.56, 17.64], [-1.44, 1.44, 18.84], [-4.12, 4.12, 18.84], [-0.0, 5.56, 20.36], [-2.78, 2.78, 20.36], [1.44, 7.0, 21.88], [-1.44, 4.12, 21.88], [-2.78, 5.56, 23.07], [-0.0, 2.78, 23.07], [-4.22, 4.22, 24.26], [-1.34, 1.34, 24.26], [-2.78, 2.78, 25.78], [-0.0, 5.56, 25.78], [-1.34, 4.22, 27.3], [1.34, 6.9, 27.3], [0.0, 2.78, 28.5], [-2.78, 5.56, 28.51], [-1.43, 1.44, 29.66], [-4.11, 4.12, 29.69], [-0.01, 5.54, 31.22], [-2.74, 2.78, 31.22], [1.55, 6.9, 32.69], [-1.44, 4.13, 32.74], [-5.56, 2.79, 32.91], [-7.5, 4.72, 52.59], [0.04, 8.29, 52.56], [-2.35, 7.9, 50.88], [-0.26, 5.81, 49.73], [-6.52, 3.73, 48.66], [1.13, 7.2, 47.52], [-1.26, 6.81, 45.84], [-3.46, 9.02, 45.77], [-6.53, 3.74, 42.43], [1.01, 7.32, 42.37], [-1.38, 6.93, 40.69], [-3.47, 9.02, 39.54], [0.01, 8.32, 38.5], [-7.65, 4.87, 37.32], [-0.31, 5.88, 35.69], [-2.44, 8.0, 35.77], [2.23, 6.11, 52.59], [-6.91, 9.68, 52.56], [1.82, 3.73, 50.88], [-7.21, 7.2, 49.73], [3.21, 5.12, 48.66], [-5.82, 8.59, 47.52], [-8.21, 8.2, 45.84], [0.71, 4.85, 45.77], [3.2, 5.13, 42.43], [-5.94, 8.71, 42.37], [-8.33, 8.32, 40.69], [0.71, 4.84, 39.54], [-6.95, 9.71, 38.46], [2.1, 6.22, 37.32], [-7.23, 7.25, 35.56], [1.68, 3.84, 35.56], [-4.72, 7.5, 52.59], [-2.74, 5.51, 52.56], [-5.13, 5.12, 50.88], [-3.04, 3.03, 49.73], [-3.74, 6.51, 48.66], [-1.65, 4.42, 47.52], [-4.04, 4.03, 45.84], [-6.24, 6.24, 45.77], [-3.75, 6.52, 42.43], [-1.77, 4.54, 42.37], [-4.16, 4.15, 40.69], [-6.25, 6.23, 39.54], [-2.77, 5.54, 38.49], [-4.88, 7.64, 37.33], [-3.11, 3.09, 35.77], [-5.24, 5.22, 35.68], [-0.55, 3.33, 52.59], [-9.69, 6.9, 52.56], [-0.96, 0.95, 50.88], [-4.43, 9.98, 49.73], [0.43, 2.34, 48.66], [-8.6, 5.81, 47.52], [-5.43, 10.98, 45.84], [-2.07, 2.07, 45.77], [0.42, 2.35, 42.43], [-8.72, 5.93, 42.37], [-5.55, 11.1, 40.69], [-2.07, 2.05, 39.54], [-9.72, 6.93, 38.46], [-0.67, 3.45, 37.33], [-4.48, 9.99, 35.52], [-1.07, 1.1, 35.53]], "relaxed_positions_A": [[-5.56, 2.79, 7.89], [-1.55, 6.9, 7.97], [-3.99, 9.77, 7.97], [-5.56, 5.56, 9.48], [-2.78, 8.34, 9.51], [-4.12, 6.99, 11.04], [-6.99, 4.12, 11.04], [-8.33, 5.55, 12.21], [0.0, 8.33, 12.21], [-4.22, 9.78, 13.41], [-1.34, 6.9, 13.41], [-2.78, 8.34, 14.93], [-5.56, 5.56, 14.93], [-6.9, 4.22, 16.45], [-4.22, 6.9, 16.45], [0.0, 8.34, 17.64], [-8.34, 5.56, 17.64], [-1.44, 7.0, 18.84], [-4.12, 9.68, 18.84], [-5.56, 5.56, 20.36], [-2.78, 8.34, 20.36], [-4.12, 7.0, 21.88], [-7.0, 4.12, 21.88], [-8.34, 5.56, 23.07], [0.0, 8.34, 23.07], [-4.22, 9.78, 24.26], [-1.34, 6.9, 24.26], [-2.78, 8.34, 25.78], [-5.56, 5.56, 25.78], [-6.9, 4.22, 27.3], [-4.22, 6.9, 27.3], [-5.56, 2.78, 28.52], [-8.34, 5.56, 28.5], [-1.45, 7.0, 29.69], [-4.14, 9.68, 29.65], [-5.56, 5.57, 31.21], [-2.83, 8.34, 31.2], [-4.12, 6.98, 32.73], [-7.13, 4.22, 32.69], [-5.59, 8.47, 33.48], [-5.56, 8.34, 7.89], [-7.11, 6.9, 7.97], [1.57, 4.21, 7.97], [-11.12, 5.56, 9.48], [-8.33, 8.34, 9.51], [-9.68, 6.99, 11.04], [-6.99, 9.68, 11.04], [2.78, 5.55, 12.21], [-5.56, 8.33, 12.21], [1.34, 4.22, 13.41], [-6.9, 6.9, 13.41], [2.78, 2.78, 14.93], [5.56, 5.56, 14.93], [4.22, 4.22, 16.45], [1.34, 1.34, 16.45], [-5.56, 8.34, 17.64], [2.78, 5.56, 17.64], [-7.0, 7.0, 18.84], [1.44, 4.12, 18.84], [-5.56, 11.12, 20.36], [2.78, 2.78, 20.36], [1.44, 1.44, 21.88], [4.12, 4.12, 21.88], [2.78, 5.56, 23.07], [-5.56, 8.34, 23.07], [1.34, 4.22, 24.26], [-6.9, 6.9, 24.26], [2.78, 2.78, 25.78], [5.56, 5.56, 25.78], [4.22, 4.22, 27.3], [1.34, 1.34, 27.3], [-5.57, 8.33, 28.49], [2.77, 5.55, 28.5], [-6.99, 7.0, 29.67], [1.43, 4.12, 29.67], [5.56, 5.56, 31.2], [2.78, 2.78, 31.2], [-9.55, 6.86, 32.68], [3.98, 4.26, 32.68], [0.05, 2.66, 33.51], [0.0, 2.79, 7.89], [-1.55, 1.35, 7.97], [-3.99, 4.21, 7.97], [0.0, 5.56, 9.48], [-2.78, 2.78, 9.51], [1.44, 6.99, 11.04], [-1.43, 4.12, 11.04], [-2.77, 5.55, 12.21], [0.0, 2.77, 12.21], [-4.22, 4.22, 13.41], [-1.34, 1.34, 13.41], [-2.78, 2.78, 14.93], [0.0, 5.56, 14.93], [-1.34, 4.22, 16.45], [1.34, 6.9, 16.45], [0.0, 2.78, 17.64], [-2.78, 5.56, 17.64], [-1.44, 1.44, 18.84], [-4.12, 4.12, 18.84], [0.0, 5.56, 20.36], [-2.78, 2.78, 20.36], [1.44, 7.0, 21.88], [-1.44, 4.12, 21.88], [-2.78, 5.56, 23.07], [0.0, 2.78, 23.07], [-4.22, 4.22, 24.26], [-1.34, 1.34, 24.26], [-2.78, 2.78, 25.78], [0.0, 5.56, 25.78], [-1.34, 4.22, 27.3], [1.34, 6.9, 27.3], [0.0, 2.78, 28.49], [-2.78, 5.56, 28.5], [-1.43, 1.43, 29.65], [-4.1, 4.12, 29.69], [-0.01, 5.54, 31.22], [-2.73, 2.78, 31.2], [1.56, 6.9, 32.7], [-1.44, 4.13, 32.74], [-5.56, 2.78, 32.87], [-7.5, 4.72, 52.6], [0.03, 8.29, 52.58], [-2.35, 7.9, 50.89], [-0.26, 5.81, 49.74], [-6.52, 3.73, 48.68], [1.12, 7.2, 47.54], [-1.26, 6.81, 45.85], [-3.46, 9.02, 45.78], [-6.53, 3.74, 42.44], [1.01, 7.32, 42.38], [-1.38, 6.93, 40.7], [-3.47, 9.03, 39.57], [0.0, 8.33, 38.5], [-7.65, 4.87, 37.37], [-0.3, 5.85, 35.7], [-2.45, 8.03, 35.79], [2.23, 6.11, 52.6], [-6.91, 9.68, 52.58], [1.82, 3.74, 50.89], [-7.21, 7.2, 49.74], [3.21, 5.12, 48.68], [-5.82, 8.59, 47.54], [-8.21, 8.2, 45.85], [0.71, 4.85, 45.78], [3.2, 5.13, 42.44], [-5.94, 8.71, 42.38], [-8.33, 8.32, 40.7], [0.7, 4.84, 39.57], [-6.95, 9.72, 38.48], [2.11, 6.21, 37.37], [-7.23, 7.24, 35.58], [1.68, 3.85, 35.58], [-4.72, 7.5, 52.6], [-2.74, 5.51, 52.58], [-5.13, 5.13, 50.89], [-3.04, 3.03, 49.74], [-3.74, 6.51, 48.68], [-1.66, 4.42, 47.54], [-4.04, 4.03, 45.85], [-6.24, 6.24, 45.78], [-3.75, 6.52, 42.44], [-1.77, 4.54, 42.38], [-4.16, 4.15, 40.7], [-6.25, 6.24, 39.57], [-2.78, 5.55, 38.51], [-4.88, 7.64, 37.36], [-3.09, 3.07, 35.8], [-5.25, 5.24, 35.69], [-0.55, 3.33, 52.6], [-9.69, 6.9, 52.58], [-0.96, 0.96, 50.89], [-4.43, 9.98, 49.74], [0.43, 2.34, 48.68], [-8.6, 5.81, 47.54], [-5.43, 10.98, 45.85], [-2.07, 2.07, 45.78], [0.42, 2.35, 42.44], [-8.72, 5.93, 42.38], [-5.55, 11.1, 40.7], [-2.07, 2.05, 39.57], [-9.72, 6.93, 38.48], [-0.66, 3.44, 37.37], [-4.48, 9.98, 35.54], [-1.07, 1.11, 35.54]], "largest_force_eV_per_A": 0.06}, "notes_on_the_results": {"known_limit": "Against measurements of liquid metals on crystals with a gap, this method's works of separation did worse than predicting no change. They are those of ideal, clean faces, and can be many times the measured ones, above all on diamond, SiC and nitrides. Our DFT code often warns that a k-mesh, which is shifted off Γ, lacks the crystal's symmetry. For 107 bulk crystals with that warning, the HSE06 gaps were within 0.1 eV of VASP's. Its effect on the slabs is untested. ", "warnings": ["Cu₂CdSnS₄'s bare levels, and so the dipole, are those of its partly filled plane, and may be far from a real surface's. So may the line-up, where the crystals hardly bond.", "The Fermi level has reached r²SCAN's own valence band, whose carriers hold it back, so the barriers are less sure. The edges are read just behind the relaxed atoms."]}, "run_times": ["structure search with the learned potential PET-MAD and D3 (184 atoms): 271 s on 16 vCPUs (AMD EPYC).", "r²SCAN+rVV10 potentials and edges of a bulk crystal in our DFT code (8 atoms): 5 s on 16 vCPUs (AMD EPYC).", "HSE06 band edges of a bulk crystal in our DFT code (8 atoms): 10 s on 16 vCPUs (AMD EPYC).", "r²SCAN+rVV10 relaxation of a slab in our DFT code, 3 runs (64 to 184 atoms): 165 to 363 s each on 16 vCPUs (AMD EPYC, Intel Xeon).", "r²SCAN+rVV10 single point of a slab in our DFT code (184 atoms): 350 s on 60 vCPUs (AMD EPYC).", "r²SCAN+rVV10 single point of a slab in our DFT code, 2 runs (64 to 120 atoms): 110 to 360 s each on 16 vCPUs (Intel Xeon)."]}